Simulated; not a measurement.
{"series": "Paramagnetic pairs with Sn on a site of Si in α-quartz SiO₂, at the charge +1", "what_changes": "its partner (a small v is a vacancy)", "about": "These values are gathered from the members' own records, and the series may have further members that aren't given here. A pair of members is compared in the methods that have both. The methods disagree on it if two put it in opposite orders, each by more than any stated margin, and it's otherwise too close to tell if one is within that margin. Signs are counted likewise. A percentage is null where the mean size is within the margin. Agreement between methods doesn't show that they're right.", "quantities": [{"quantity": "the principal hyperfine coupling of ¹⁷O, for the shell and along the axis where it's largest in HSE06, in MHz", "methods_and_checks": ["These are calculated by DFT in VASP, in HSE06, a dielectric-dependent PBE0, r²SCAN and PBEsol, all at HSE06's static structure, with no spin–orbit coupling. Even in the hybrids, a small isotropic part can be off by tens of per cent or more for that reason, as each record's tests on radicals show. Each cell has one k-point. For the same spin density a coupling goes as 1/S. Against measured couplings, HSE06's median error in size was 7% for nuclei other than transition-metal guests' own, which passed our check, and 39% for those, which missed it: d³ and d⁵ ions were too small, and the d⁷ and d⁸ ions of Co, Ni and Cu too large."], "members": [{"member": "Al_Si, S = 1", "HSE06": -153.0, "DD-PBE0": -167.0, "r²SCAN": -159.0, "PBEsol": -95.3}, {"member": "C_O, S = 1/2", "note": "never the lowest charge", "HSE06": -46.4, "DD-PBE0": -48.1, "r²SCAN": -55.8, "PBEsol": -40.6}, {"member": "C_Si, S = 1/2", "HSE06": -310.0, "DD-PBE0": -325.0, "r²SCAN": -359.0, "PBEsol": -259.0}, {"member": "Hf_Si, S = 1/2", "HSE06": -312.0, "DD-PBE0": -333.0, "r²SCAN": -352.0, "PBEsol": -236.0}, {"member": "O_i, S = 1/2", "HSE06": -250.0, "DD-PBE0": -279.0, "r²SCAN": -270.0, "PBEsol": -200.0}, {"member": "S_O, S = 1/2", "HSE06": -26.0, "DD-PBE0": -23.9, "r²SCAN": -32.3, "PBEsol": -30.4}, {"member": "Zr_Si, S = 1/2", "note": "a small coupling of Zr is rough", "HSE06": -312.0, "DD-PBE0": -332.0, "r²SCAN": -355.0, "PBEsol": -241.0}, {"member": "v_O, S = 1/2", "note": "never the lowest charge", "HSE06": -99.4, "DD-PBE0": -99.9, "r²SCAN": -102.0, "PBEsol": -98.1}], "agreement": {"margin": 1.0, "all methods": {"on_each_member's_sign": {"agree": 8, "disagree": 0}, "on_each_pair's_order": {"agree": 24, "disagree": 3, "too_close_to_tell": 1}}, "DD-PBE0 against HSE06": {"on_each_member's_sign": {"agree": 8, "disagree": 0}, "on_each_pair's_order": {"agree": 27, "disagree": 0, "too_close_to_tell": 1}, "mean_difference": -12.4, "mean_absolute_difference_as_percent_of_the_mean_size": 6.8, "mean_absolute_difference_in_changes_between_members_as_percent_of_their_mean_size": 9.3}, "r²SCAN against HSE06": {"on_each_member's_sign": {"agree": 8, "disagree": 0}, "on_each_pair's_order": {"agree": 25, "disagree": 2, "too_close_to_tell": 1}, "mean_difference": -22.0, "mean_absolute_difference_as_percent_of_the_mean_size": 11.7, "mean_absolute_difference_in_changes_between_members_as_percent_of_their_mean_size": 15.3}, "PBEsol against HSE06": {"on_each_member's_sign": {"agree": 8, "disagree": 0}, "on_each_pair's_order": {"agree": 24, "disagree": 3, "too_close_to_tell": 1}, "mean_difference": 38.6, "mean_absolute_difference_as_percent_of_the_mean_size": 21.0, "mean_absolute_difference_in_changes_between_members_as_percent_of_their_mean_size": 26.3}}}, {"quantity": "the principal hyperfine coupling of ²⁹Si, for the shell and along the axis where it's largest in HSE06, in MHz", "methods_and_checks": ["These are calculated by DFT in VASP, in HSE06, a dielectric-dependent PBE0, r²SCAN and PBEsol, all at HSE06's static structure, with no spin–orbit coupling. Even in the hybrids, a small isotropic part can be off by tens of per cent or more for that reason, as each record's tests on radicals show. Each cell has one k-point. For the same spin density a coupling goes as 1/S. Against measured couplings, HSE06's median error in size was 7% for nuclei other than transition-metal guests' own, which passed our check, and 39% for those, which missed it: d³ and d⁵ ions were too small, and the d⁷ and d⁸ ions of Co, Ni and Cu too large."], "members": [{"member": "Al_Si, S = 1", "HSE06": 14.8, "DD-PBE0": 15.9, "r²SCAN": 13.5, "PBEsol": 10.7}, {"member": "C_O, S = 1/2", "note": "never the lowest charge", "HSE06": -27.2, "DD-PBE0": -25.2, "r²SCAN": -29.1, "PBEsol": -30.2}, {"member": "C_Si, S = 1/2", "HSE06": 40.1, "DD-PBE0": 41.6, "r²SCAN": 41.9, "PBEsol": 39.5}, {"member": "Hf_Si, S = 1/2", "HSE06": 2.04, "DD-PBE0": 1.58, "r²SCAN": 3.04, "PBEsol": 3.87}, {"member": "O_i, S = 1/2", "HSE06": 12.5, "DD-PBE0": 13.2, "r²SCAN": 14.9, "PBEsol": 12.5}, {"member": "S_O, S = 1/2", "HSE06": 21.7, "DD-PBE0": 22.6, "r²SCAN": 23.1, "PBEsol": 19.4}, {"member": "Zr_Si, S = 1/2", "note": "a small coupling of Zr is rough", "HSE06": 1.94, "DD-PBE0": 1.36, "r²SCAN": 3.13, "PBEsol": 4.41}, {"member": "v_O, S = 1/2", "note": "never the lowest charge", "HSE06": -27.1, "DD-PBE0": -25.0, "r²SCAN": -28.0, "PBEsol": -30.3}], "agreement": {"margin": 1.0, "all methods": {"on_each_member's_sign": {"agree": 8, "disagree": 0}, "on_each_pair's_order": {"agree": 25, "disagree": 1, "too_close_to_tell": 2}}, "DD-PBE0 against HSE06": {"on_each_member's_sign": {"agree": 8, "disagree": 0}, "on_each_pair's_order": {"agree": 26, "disagree": 0, "too_close_to_tell": 2}, "mean_difference": 0.908, "mean_absolute_difference_as_percent_of_the_mean_size": 6.3, "mean_absolute_difference_in_changes_between_members_as_percent_of_their_mean_size": 4.4}, "r²SCAN against HSE06": {"on_each_member's_sign": {"agree": 8, "disagree": 0}, "on_each_pair's_order": {"agree": 25, "disagree": 1, "too_close_to_tell": 2}, "mean_difference": 0.461, "mean_absolute_difference_as_percent_of_the_mean_size": 8.1, "mean_absolute_difference_in_changes_between_members_as_percent_of_their_mean_size": 6.9}, "PBEsol against HSE06": {"on_each_member's_sign": {"agree": 8, "disagree": 0}, "on_each_pair's_order": {"agree": 25, "disagree": 1, "too_close_to_tell": 2}, "mean_difference": -1.11, "mean_absolute_difference_as_percent_of_the_mean_size": 11.9, "mean_absolute_difference_in_changes_between_members_as_percent_of_their_mean_size": 10.7}}}]}